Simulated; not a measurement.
{"material": "amorphous Si₅₇La₄₃ oxynitride with 12% N", "family": "silicate, aluminate and oxynitride glasses", "design": {"Al": 0, "Mg": 0, "Sr": 0, "La": 43, "Y": 0, "Sc": 0, "Ta": 0, "Ti": 0, "nitrogen": 12}, "nominal_atomic_percent": {"Si": 21.24, "La": 16.02, "O": 55.21, "N": 7.53}, "method": "One small cell of this glass, which a learned potential quenched from the melt. r²SCAN in the DFT code relaxed the atoms without spin, in a cell whose volume the potential had set, and HSE06 was run on the result. A gap lies between a cell's highest filled and lowest empty levels at Γ, so tail and defect states count. The formation energy is from the elements' crystals and O₂ and N₂ molecules, with no correction. The quench is many orders of magnitude faster than any real melt's, and the glass has no hydrogen or pores, so a deposited film may be denser or lighter. This composition may crystallise, unmix or lose nitrogen when it is really melted.", "check_against_measurements": "None of these values has been checked against measurements.", "atoms_in_the_cell": {"La": 12, "N": 6, "O": 43, "Si": 17}, "shows_crystalline_order": false, "formation_energy_ev_per_atom": -3.024, "r2scan_gap_ev": 3.603, "hse06_gap_ev": 4.716, "relaxation": {"converged": true, "steps": 7, "energy_change_ev": -0.133, "largest_force_left_ev_per_angstrom": 0.054}, "structure_from_the_learned_potential": {"cubic_cell_side_angstrom": 10.397, "positions_angstrom": {"La": [[2.101, 0.3, 4.363], [7.631, 6.975, 7.434], [1.399, 5.779, 6.995], [0.146, 9.208, 8.818], [9.481, 2.96, 7.353], [4.408, 7.766, 0.281], [6.694, 4.512, 1.876], [4.633, 7.283, 4.123], [2.812, 3.797, 3.759], [5.657, 0.859, 1.205], [8.114, 7.881, 1.616], [5.437, 0.75, 7.377]], "N": [[5.948, 5.088, 7.042], [1.171, 4.254, 2.135], [8.892, 10.279, 0.22], [8.567, 9.485, 5.206], [7.907, 9.446, 8.017], [8.808, 6.81, 4.158]], "O": [[7.818, 1.38, 6.677], [6.524, 0.938, 9.462], [5.67, 6.756, 9.024], [0.665, 5.668, 10.181], [2.284, 6.349, 4.281], [3.303, 8.92, 5.738], [9.146, 7.444, 9.669], [6.092, 0.366, 4.943], [2.014, 8.059, 8.058], [0.776, 7.003, 2.057], [1.388, 3.301, 7.706], [9.079, 4.138, 3.235], [4.212, 1.714, 3.658], [10.183, 0.324, 7.067], [4.413, 9.18, 8.185], [9.233, 5.225, 8.351], [5.762, 2.786, 5.546], [5.935, 6.746, 1.879], [3.007, 6.034, 1.149], [3.073, 4.127, 6.071], [3.63, 0.148, 0.35], [9.761, 2.095, 1.74], [10.285, 4.848, 5.556], [6.726, 9.22, 3.032], [0.578, 8.503, 4.226], [0.745, 2.525, 4.068], [0.966, 0.761, 10.343], [2.875, 8.527, 2.949], [5.386, 4.954, 4.202], [3.795, 4.928, 9.011], [9.386, 2.371, 9.521], [3.853, 6.74, 7.045], [2.802, 2.688, 0.109], [5.303, 3.315, 0.258], [2.139, 1.208, 2.248], [6.556, 9.074, 0.162], [2.953, 1.448, 6.259], [9.947, 7.606, 6.578], [8.442, 5.444, 0.659], [6.624, 2.251, 2.981], [7.777, 4.533, 5.376], [4.002, 2.599, 8.23], [6.254, 8.193, 5.509]], "Si": [[1.637, 7.538, 3.355], [3.406, 8.364, 7.24], [0.013, 3.211, 2.761], [5.704, 1.81, 4.233], [4.832, 5.785, 8.019], [9.455, 5.833, 9.849], [6.959, 9.374, 4.622], [4.001, 3.422, 9.689], [2.791, 2.839, 7.045], [9.573, 8.046, 5.04], [8.62, 10.368, 6.728], [2.397, 1.181, 0.683], [7.542, 10.037, 9.596], [6.14, 4.398, 5.566], [1.436, 5.645, 1.262], [9.063, 5.175, 4.538], [9.78, 1.345, 0.283]]}}, "structure_relaxed_by_dft": {"cubic_cell_side_angstrom": 10.397, "positions_angstrom": {"La": [[2.087, 0.32, 4.347], [7.669, 6.989, 7.431], [1.389, 5.774, 6.964], [0.171, 9.269, 8.8], [9.459, 2.956, 7.369], [4.477, 7.67, 0.28], [6.776, 4.49, 1.848], [4.588, 7.273, 4.191], [2.837, 3.8, 3.702], [5.65, 0.82, 1.224], [8.165, 7.89, 1.613], [5.377, 0.736, 7.368]], "N": [[5.94, 5.076, 6.994], [1.143, 4.265, 2.165], [8.871, 10.289, 0.228], [8.546, 9.47, 5.209], [7.973, 9.427, 8.025], [8.815, 6.815, 4.16]], "O": [[7.784, 1.367, 6.706], [6.503, 0.89, 9.436], [5.728, 6.694, 8.992], [0.726, 5.673, 10.193], [2.236, 6.378, 4.312], [3.294, 8.938, 5.779], [9.224, 7.463, 9.676], [6.075, 0.349, 4.94], [2.029, 8.064, 8.102], [0.788, 7.013, 2.055], [1.385, 3.286, 7.71], [9.08, 4.155, 3.236], [4.227, 1.638, 3.594], [10.175, 0.359, 7.027], [4.442, 9.159, 8.218], [9.268, 5.247, 8.368], [5.722, 2.773, 5.51], [5.984, 6.688, 1.827], [3.038, 5.978, 1.236], [3.076, 4.15, 6.081], [3.598, 0.215, 0.362], [9.731, 2.109, 1.752], [10.226, 4.839, 5.596], [6.677, 9.178, 3.036], [0.559, 8.55, 4.185], [0.726, 2.526, 4.091], [0.943, 0.816, 10.335], [2.882, 8.528, 2.961], [5.354, 4.94, 4.145], [3.819, 4.945, 9.04], [9.32, 2.377, 9.535], [3.865, 6.747, 7.07], [2.78, 2.751, 0.133], [5.304, 3.292, 0.266], [2.073, 1.26, 2.249], [6.578, 9.012, 0.139], [2.968, 1.471, 6.244], [10.012, 7.624, 6.551], [8.523, 5.483, 0.676], [6.628, 2.23, 2.962], [7.728, 4.532, 5.311], [3.997, 2.606, 8.243], [6.225, 8.204, 5.527]], "Si": [[1.628, 7.56, 3.357], [3.409, 8.365, 7.281], [10.396, 3.203, 2.782], [5.706, 1.786, 4.21], [4.842, 5.756, 7.997], [9.526, 5.858, 9.851], [6.936, 9.36, 4.62], [4.001, 3.427, 9.702], [2.789, 2.858, 7.04], [9.58, 8.054, 5.03], [8.614, 10.379, 6.723], [2.364, 1.237, 0.692], [7.541, 10.01, 9.582], [6.106, 4.38, 5.511], [1.451, 5.643, 1.289], [9.043, 5.179, 4.544], [9.75, 1.361, 0.295]]}}, "run_times": ["a learned potential's quench at 7 K/ps in LAMMPS, 4 melts to a run, 4 runs (400 atoms): 4,101 to 4,192 s each on 4 vCPUs (AMD EPYC).", "a learned potential's quench of 6 small cells in LAMMPS (78 atoms): 167 s on 4 vCPUs (AMD EPYC).", "r²SCAN relaxation, 6 runs (78 to 83 atoms): 25 to 54 s each on 16 vCPUs (AMD EPYC, Intel Xeon).", "r²SCAN single point, 6 runs (78 to 83 atoms): 7 to 11 s each on 16 vCPUs (AMD EPYC, Intel Xeon).", "HSE06 single point, 6 runs (78 to 83 atoms): 14 to 46 s each on 16 vCPUs (AMD EPYC, Intel Xeon)."]}